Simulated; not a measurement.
{"formula": "Rb3CmBr6", "space_group": "P2_1/c", "property": "Bader charges", "method": {"name": "r²SCAN+rVV10, with Bader's analysis of the density", "program": "our DFT code", "known_error": "In our tests on over 100 crystals, our DFT code's and VASP's mean charges of an element differed by 0.01 e in the median, and by about 0.3 e at most, in perchlorates, where our DFT code's match a calculation with all the electrons."}, "notes": ["A Bader charge is not an oxidation state: in a salt it's usually smaller, and in an alloy it also counts how the atoms share the space.", "Our own script averages the atoms' charges, and gives any maximum of the density on a bond between two like atoms of a non-metal or metalloid to those atoms.", "The values leave out spin–orbit coupling.", "The remaining notes are on the crystal's structure and ground state.", "Nearly all the compounds of Cm from which the hull is built are copies of like elements' compounds, so a missing competing phase is likelier than usual.", "The gap of a halide in r²SCAN+rVV10 is typically 25 to 35% too narrow, by our tests.", "With spin–orbit coupling a gap in r²SCAN+rVV10 is usually too narrow, so it needn't be nearer the real one than the gap without.", "r²SCAN+rVV10 can choose the wrong magnetic order, or give one to a crystal that really has none."], "caution": "The crystal's structure or ground state is in some doubt; see the notes after the results.", "values": {"mean_charges_e": {"Rb": 0.85, "Cm": 1.95, "Br": -0.75}, "mean_basin_volumes_Å3": {"Rb": 29.4, "Cm": 20.1, "Br": 45.0}}, "structure": {"cell": {"a": 7.812, "b": 8.693, "c": 13.459, "beta": 122.51}, "sites": [["Rb", "2a", 0, 0, 0], ["Rb", "4e", 0.2067, 0.0899, 0.7457], ["Cm", "2d", 0.5, 0, 0.5], ["Br", "4e", 0.1457, 0.1673, 0.447], ["Br", "4e", 0.272, 0.7187, 0.4259], ["Br", "4e", 0.4052, 0.056, 0.2671]], "relaxed_in": "r²SCAN+rVV10", "starting_structure": "a guess, made by putting other elements into another crystal's structure, with its cell estimated from like compounds, by learned potentials and a fit to DFT's volumes"}, "ground_state": {"method": "r²SCAN+rVV10", "program": "our DFT code", "energy_above_hull_meV_per_atom": 30, "magnetic_order": "ferromagnetic", "kind_of_order_is_decided_in_this_method": false}, "notes_on_the_results": {"notes": ["The remaining notes are on the crystal's structure and ground state.", "The magnetic order is undecided, since the lowest states are too close to rank with confidence. The spins lie 7.8 Å or more apart and hardly couple, so they would be paramagnetic at all but the lowest temperatures.", "The gap depends on the order: in r²SCAN+rVV10 and on the same k-points, another state, with opposed spins and no net moment, has a gap that is 0.09 eV wider."]}, "run_times": {"this_property": ["Our DFT code, r²SCAN+rVV10 single point with Bader charges (20 atoms, 60 k-points, spin-polarised): 1.8 min on 16 vCPUs (Intel Xeon)."]}}